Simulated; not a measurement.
{"material": "R-3m KLuS₂(10-14) on R3m MoS₂(0001)", "family": "junctions of semiconductors and insulators", "design": {"substrate": "MoS2 R3m", "film": "KLuS2", "fit": 1}, "method": "One abrupt interface between two stoichiometric slabs in vacuum, at 0 K, with the film strained to the substrate. Indices are on the axes of each space group's standard setting. Each crystal was relaxed beforehand in r²SCAN+rVV10 in VASP. The learned potential PET-MAD ranked its faces and endings, and with D3 chose the arrangement, and but for magnetic metals and some other magnets set the film's thinning and inner displacements and each slab's far face, which DFT holds as they are. r²SCAN+rVV10 in our DFT code (PAW, 480 eV, dipole correction) relaxed up to 6 Å on each side of the interface, and the same atoms of each slab alone, for up to three pairs of endings. The values are those of the pair with the highest work of separation less the cost of its two cuts, which is the potential's less what the bare slabs gain in DFT. Band edges are those of the unstrained bulk crystals in HSE06, plus any spin–orbit shift from r²SCAN in VASP, lined up by the atoms' potentials in each slab's middle, and followed to the interface along any field there.", "check_against_measurements": {"summary": "The valence offsets were compared with published measurements on 103 pairs, whatever face was measured, and the conduction offsets on 40, many of them derived from measured gaps. They were 0.91 and 0.93 eV off (root mean square). Half of the valence offsets were within 0.38 eV, but 19 missed by over 1 eV, and the worst by 3.9 eV. Sorted afterwards, those with a face that is said to be made neutral by a partly filled plane, or with a warning of a field, did no better than predicting no change, and those with a gap of over 6 eV were about 1.2 eV off. The work and the dipole are unchecked. About a fifth of the library was added after this comparison: most of its magnets, ordered alloys and semimetals, every crystal of over 24 atoms, and those with Pr, Nd or a noble gas.", "properties": {"valence offset": {"bar": "missed, with a mean error in a change of 0.92 eV, against a bar of 0.35 and 1.76 for predicting no change", "least_change_taken_as_resolved": "0.95 eV"}, "conduction offset": {"bar": "missed, with a mean error in a change of 0.70 eV, against a bar of 0.35 and 1.42 for predicting no change", "least_change_taken_as_resolved": "0.95 eV"}}}, "known_limit": "Where our DFT code holds a lanthanide's 4f shell in the core, it uses pslibrary's PAW files with an added f projector. That projector was set by agreement with VASP, so a repeat in VASP isn't wholly independent. Our DFT code often warns that a k-mesh, which is shifted off Γ, lacks the crystal's symmetry. For 107 bulk crystals with that warning, the HSE06 gaps were within 0.1 eV of VASP's. Its effect on the slabs is untested.", "warnings": ["The 4f electrons of Lu are held in the core, as for a trivalent atom, by pslibrary's PAW files with an added f projector that was set by agreement with VASP.", "Nothing tests how far the two crystals would react in time, or whether this interface could be grown. Other faces, endings or oxygen contents can give very different values."], "substrate": {"formula": "MoS2", "space_group": "R3m", "lattice_lengths_A": [3.178, 3.178, 18.608], "face": "(0001)", "cells_in_the_ending": 1, "outer_planes_before_relaxing": "S, Mo at 1.6 Å", "on_the_relaxed_bare_face": "each element's outermost atom lies at a depth of 0.0 Å for S and 1.6 Å for Mo", "hse06_gap_eV": 1.41, "r2scan_rvv10_gap_without_spin_orbit_coupling_eV": 1.02, "spin_orbit_coupling_included": true, "bare_ionisation_energy_eV": 5.74, "bare_electron_affinity_eV": 4.33}, "film": {"formula": "KLuS2", "space_group": "R-3m", "lattice_lengths_A": [3.928, 3.928, 21.756], "face": "(10-14)", "cells_in_the_ending": 1, "outer_planes_before_relaxing": "KLuS, S at 0.4 Å, KLuS at 3.0 Å", "on_the_relaxed_bare_face": "each element's outermost atom lies at a depth of 0.0 Å for K, 0.0 Å for S and 0.5 Å for Lu", "note": "The lattice lengths are the unstrained crystal's, and the bare levels the strained film's.", "hse06_gap_eV": 3.28, "r2scan_rvv10_gap_without_spin_orbit_coupling_eV": 2.74, "spin_orbit_coupling_included": true, "bare_ionisation_energy_eV": 5.17, "bare_electron_affinity_eV": 1.88}, "fit": "3 cells of KLuS₂(10-14) on 11 of MoS₂(0001), with [20-2-1] along [41-50], in 96.2 Å² and 216 atoms; the film is strained by +0.3% and −4.9% in the plane and +1.1% along its normal", "values": {"valence_offset_eV": 0.32, "conduction_offset_eV": 2.19, "work_of_separation_J_per_m2": 0.35, "shortest_distance_across_A": 3.32, "interface_dipole_eV": -0.26, "alignment": "staggered (type II), with the lower conduction edge in MoS₂ and the higher valence edge in KLuS₂"}, "standard_errors": {}, "definitions": {"valence_offset_eV": "The film's valence edge less the substrate's.", "conduction_offset_eV": "The film's conduction edge less the substrate's.", "work_of_separation_J_per_m2": "The energy to part the interface into two relaxed slabs, with the film still strained.", "shortest_distance_across_A": "The shortest distance between an atom of the substrate and one of the film.", "interface_dipole_eV": "How far joining raises the film's levels against the substrate's, from where a common vacuum level puts them."}, "search": ["the learned potential PET-MAD, with D3's dispersion, relaxed 32 placings, and has a work of separation of 0.46 J/m² for this one", "MoS₂ ends, before relaxing and in one cell of its face, in S, Mo at 1.6 Å", "KLuS₂ ends, before relaxing and in one cell of its face, in KLuS, S at 0.4 Å, KLuS at 3.0 Å"], "other_endings": [], "bonding": "shortest distance across 3.32 Å (K–S, the film's atom first); contacts within 1.17 times their covalent radii and 0.7 Å of both atoms' shortest: K–S 6.2 per nm² at 3.32–3.57 Å", "structure": {"cell_A": [[-1.589, 8.256, 0.0], [-11.121, -2.752, 0.0], [0.0, 0.0, 56.0]], "symbols": "S Mo S S Mo S S Mo S S Mo S S Mo S S Mo S S Mo S S Mo S S Mo S S Mo S S Mo S S Mo S S Mo S S Mo S S Mo S S Mo S S Mo S S Mo S S Mo S S Mo S S Mo S S Mo S S Mo S S Mo S S Mo S S Mo S S Mo S S Mo S S Mo S S Mo S S Mo S S Mo S S Mo S S Mo S S Mo S S Mo S S Mo S S Mo S S Mo S S Mo S S Mo S S Mo S S Mo S S Mo S S K Lu S S K Lu S S K Lu S S K Lu S S K Lu S S K Lu S S K Lu S S K Lu S S K Lu S S K Lu S S K Lu S S K Lu S S K Lu S S K Lu S S K Lu S S K Lu S S K Lu S S K Lu S S K Lu S S K Lu S S K Lu S", "substrate_atoms": 132, "positions_from_the_learned_potential_A": [[-7.95, 0.93, 6.66], [-7.95, 2.76, 8.22], [-7.95, 0.93, 9.77], [-9.53, -0.0, 12.81], [-9.53, 1.83, 14.36], [-9.53, 0.0, 15.92], [-9.53, 1.83, 19.01], [-7.94, 0.92, 20.56], [-9.53, 1.83, 22.12], [-7.94, 0.91, 25.12], [-7.94, 2.75, 26.68], [-7.94, 0.91, 28.22], [-9.53, 3.68, 6.66], [-9.54, 5.51, 8.22], [-9.53, 3.68, 9.77], [-11.12, 2.75, 12.81], [-11.12, 4.59, 14.36], [-11.12, 2.75, 15.92], [-11.12, 4.59, 19.01], [-9.53, 3.67, 20.56], [-11.12, 4.59, 22.12], [-9.53, 3.66, 25.12], [-9.53, 5.49, 26.68], [-9.53, 3.67, 28.24], [-4.77, 0.93, 6.66], [-4.77, 2.76, 8.22], [-4.77, 0.93, 9.77], [-6.36, 0.0, 12.81], [-6.36, 1.83, 14.36], [-6.36, 0.0, 15.92], [-6.36, 1.83, 19.01], [-4.77, 0.92, 20.56], [-6.36, 1.83, 22.12], [-4.75, 0.91, 25.14], [-4.77, 2.75, 26.7], [-4.77, 0.91, 28.25], [-6.36, 3.68, 6.66], [-6.36, 5.51, 8.22], [-6.36, 3.68, 9.77], [-7.94, 2.75, 12.81], [-7.94, 4.59, 14.36], [-7.94, 2.75, 15.92], [-7.94, 4.59, 19.01], [-6.36, 3.67, 20.56], [-7.94, 4.59, 22.12], [-6.35, 3.66, 25.14], [-6.35, 5.49, 26.69], [-6.37, 3.67, 28.24], [-7.95, 6.43, 6.66], [-6.36, 0.01, 8.22], [-7.95, 6.43, 9.77], [-9.53, 5.5, 12.81], [-7.94, -0.92, 14.36], [-9.53, 5.5, 15.92], [-7.94, -0.92, 19.01], [-7.94, 6.42, 20.56], [-7.94, -0.92, 22.12], [-7.93, 6.41, 25.13], [-6.35, -0.01, 26.68], [-7.95, 6.41, 28.24], [-1.59, 0.93, 6.66], [-1.59, 2.76, 8.22], [-1.59, 0.93, 9.77], [-3.18, 0.0, 12.81], [-3.18, 1.83, 14.36], [-3.18, 0.0, 15.92], [-3.18, 1.83, 19.01], [-1.59, 0.92, 20.56], [-3.18, 1.83, 22.12], [-1.58, 0.91, 25.15], [-1.59, 2.75, 26.7], [-1.57, 0.91, 28.25], [-3.18, 3.68, 6.66], [-3.18, 5.51, 8.22], [-3.18, 3.68, 9.77], [-4.77, 2.75, 12.81], [-4.77, 4.59, 14.36], [-4.77, 2.75, 15.92], [-4.77, 4.59, 19.01], [-3.18, 3.67, 20.56], [-4.77, 4.59, 22.12], [-3.18, 3.66, 25.15], [-3.17, 5.49, 26.71], [-3.19, 3.66, 28.26], [-4.77, 6.43, 6.66], [-3.18, 0.01, 8.22], [-4.77, 6.43, 9.77], [-6.36, 5.5, 12.81], [-4.77, -0.92, 14.36], [-6.36, 5.5, 15.92], [-4.77, -0.92, 19.01], [-4.77, 6.42, 20.56], [-4.77, -0.92, 22.12], [-4.75, 6.41, 25.15], [-3.17, -0.02, 26.71], [-4.76, 6.4, 28.27], [-9.53, -1.83, 6.66], [-9.54, 0.01, 8.22], [-9.53, -1.82, 9.77], [-0.0, 0.0, 12.81], [-11.12, -0.92, 14.36], [-11.12, -2.75, 15.92], [-11.12, -0.92, 19.01], [-9.53, -1.83, 20.56], [-11.12, -0.92, 22.12], [-9.54, -1.85, 25.13], [-9.53, -0.01, 26.67], [-9.52, -1.84, 28.23], [-11.12, 0.93, 6.66], [-11.12, 2.76, 8.22], [-11.12, 0.93, 9.77], [-1.59, 2.75, 12.81], [-1.59, 4.59, 14.36], [-1.59, 2.75, 15.92], [-1.59, 4.59, 19.01], [-11.12, 0.92, 20.56], [-1.59, 4.59, 22.12], [-11.13, 0.91, 25.13], [-11.11, 2.74, 26.69], [-11.11, 0.91, 28.24], [-1.59, 6.43, 6.66], [-0.0, 0.01, 8.22], [-1.59, 6.43, 9.77], [-3.18, 5.5, 12.81], [-3.18, 7.34, 14.36], [-3.18, 5.5, 15.92], [-3.18, 7.34, 19.01], [-1.59, 6.42, 20.56], [-3.18, 7.34, 22.12], [-1.59, 6.41, 25.15], [-12.7, 5.48, 26.7], [-1.57, 6.4, 28.26], [-1.51, 1.24, 49.31], [-11.19, 1.35, 49.34], [-11.99, 5.55, 48.85], [-2.32, 6.01, 48.89], [-11.99, 5.48, 46.27], [-1.53, 1.87, 46.21], [-2.32, 5.94, 46.19], [-11.19, 1.88, 45.99], [-2.34, 6.01, 43.48], [-10.42, -2.19, 43.27], [-11.21, 1.94, 43.27], [-1.55, 2.45, 43.05], [-11.27, 1.98, 40.56], [-2.4, 6.62, 40.35], [-1.61, 2.49, 40.35], [-10.49, -1.59, 40.14], [-1.67, 2.53, 37.65], [-11.34, 2.58, 37.44], [-10.54, -1.55, 37.43], [-2.47, 7.22, 37.22], [-10.57, -1.47, 34.74], [-1.7, 3.12, 34.47], [-2.5, 7.31, 34.49], [-11.36, 3.2, 34.41], [-2.51, 7.28, 31.85], [-3.15, 0.91, 31.17], [-3.95, 5.0, 31.81], [-1.71, 3.79, 31.48], [-8.92, -0.59, 49.31], [-7.49, 2.26, 49.34], [-8.28, 6.47, 48.85], [-9.74, 4.18, 48.89], [-8.28, 6.39, 46.27], [-8.94, 0.04, 46.21], [-9.73, 4.1, 46.19], [-7.49, 2.8, 45.99], [-9.75, 4.18, 43.48], [-6.71, -1.27, 43.27], [-7.51, 2.85, 43.27], [-8.97, 0.61, 43.05], [-7.56, 2.9, 40.56], [-9.82, 4.78, 40.35], [-9.02, 0.65, 40.35], [-6.78, -0.67, 40.14], [-9.08, 0.7, 37.65], [-7.63, 3.5, 37.44], [-6.84, -0.63, 37.43], [-9.89, 5.39, 37.22], [-6.86, -0.55, 34.74], [-9.11, 1.29, 34.46], [-9.91, 5.48, 34.48], [-7.66, 4.11, 34.42], [-9.91, 5.44, 31.83], [-10.58, -0.92, 31.21], [-11.36, 3.16, 31.8], [-9.13, 1.95, 31.46], [-5.21, 0.33, 49.31], [-3.78, 3.18, 49.34], [-4.57, 7.39, 48.85], [-6.03, 5.1, 48.89], [-4.57, 7.31, 46.27], [-5.24, 0.96, 46.21], [-6.02, 5.02, 46.19], [-3.78, 3.71, 45.99], [-6.04, 5.1, 43.48], [-3.0, -0.36, 43.27], [-3.8, 3.77, 43.27], [-5.26, 1.53, 43.05], [-3.86, 3.81, 40.56], [-6.11, 5.7, 40.35], [-5.32, 1.57, 40.35], [-3.07, 0.25, 40.14], [-5.37, 1.61, 37.65], [-3.92, 4.42, 37.44], [-3.13, 0.29, 37.43], [-6.18, 6.3, 37.22], [-3.15, 0.37, 34.74], [-5.4, 2.22, 34.49], [-6.21, 6.4, 34.49], [-3.95, 5.04, 34.42], [-6.21, 6.35, 31.84], [-6.85, -0.0, 31.17], [-7.65, 4.07, 31.81], [-5.4, 2.85, 31.51]], "relaxed_positions_A": [[-7.95, 0.93, 6.66], [-7.95, 2.76, 8.22], [-7.95, 0.93, 9.77], [-9.53, 0.0, 12.81], [-9.53, 1.83, 14.36], [-9.53, 0.0, 15.92], [-9.53, 1.83, 19.01], [-7.94, 0.92, 20.56], [-9.53, 1.83, 22.12], [-7.94, 0.91, 25.16], [-7.95, 2.75, 26.72], [-7.95, 0.91, 28.27], [-9.53, 3.68, 6.66], [-9.54, 5.51, 8.22], [-9.53, 3.68, 9.77], [-11.12, 2.75, 12.81], [-11.12, 4.59, 14.36], [-11.12, 2.75, 15.92], [-11.12, 4.59, 19.01], [-9.53, 3.67, 20.56], [-11.12, 4.59, 22.12], [-9.54, 3.66, 25.17], [-9.53, 5.5, 26.72], [-9.53, 3.67, 28.28], [-4.77, 0.93, 6.66], [-4.77, 2.76, 8.22], [-4.77, 0.93, 9.77], [-6.36, 0.0, 12.81], [-6.36, 1.83, 14.36], [-6.36, 0.0, 15.92], [-6.36, 1.83, 19.01], [-4.77, 0.92, 20.56], [-6.36, 1.83, 22.12], [-4.76, 0.91, 25.18], [-4.78, 2.75, 26.74], [-4.78, 0.91, 28.29], [-6.36, 3.68, 6.66], [-6.36, 5.51, 8.22], [-6.36, 3.68, 9.77], [-7.94, 2.75, 12.81], [-7.94, 4.59, 14.36], [-7.94, 2.75, 15.92], [-7.94, 4.59, 19.01], [-6.36, 3.67, 20.56], [-7.94, 4.59, 22.12], [-6.36, 3.67, 25.18], [-6.36, 5.5, 26.73], [-6.38, 3.67, 28.28], [-7.95, 6.43, 6.66], [-6.36, 0.01, 8.22], [-7.95, 6.43, 9.77], [-9.53, 5.5, 12.81], [-7.94, -0.92, 14.36], [-9.53, 5.5, 15.92], [-7.94, -0.92, 19.01], [-7.94, 6.42, 20.56], [-7.94, -0.92, 22.12], [-7.94, 6.41, 25.17], [-6.36, -0.01, 26.72], [-7.95, 6.41, 28.28], [-1.59, 0.93, 6.66], [-1.59, 2.76, 8.22], [-1.59, 0.93, 9.77], [-3.18, 0.0, 12.81], [-3.18, 1.83, 14.36], [-3.18, 0.0, 15.92], [-3.18, 1.83, 19.01], [-1.59, 0.92, 20.56], [-3.18, 1.83, 22.12], [-1.59, 0.91, 25.19], [-1.59, 2.75, 26.74], [-1.58, 0.92, 28.3], [-3.18, 3.68, 6.66], [-3.18, 5.51, 8.22], [-3.18, 3.68, 9.77], [-4.77, 2.75, 12.81], [-4.77, 4.59, 14.36], [-4.77, 2.75, 15.92], [-4.77, 4.59, 19.01], [-3.18, 3.67, 20.56], [-4.77, 4.59, 22.12], [-3.18, 3.66, 25.19], [-3.18, 5.49, 26.75], [-3.19, 3.66, 28.3], [-4.77, 6.43, 6.66], [-3.18, 0.01, 8.22], [-4.77, 6.43, 9.77], [-6.36, 5.5, 12.81], [-4.77, -0.92, 14.36], [-6.36, 5.5, 15.92], [-4.77, -0.92, 19.01], [-4.77, 6.42, 20.56], [-4.77, -0.92, 22.12], [-4.76, 6.42, 25.19], [-3.18, -0.01, 26.75], [-4.77, 6.41, 28.3], [-9.53, -1.83, 6.66], [-9.54, 0.01, 8.22], [-9.53, -1.82, 9.77], [0.0, 0.0, 12.81], [-11.12, -0.92, 14.36], [-11.12, -2.75, 15.92], [-11.12, -0.92, 19.01], [-9.53, -1.83, 20.56], [-11.12, -0.92, 22.12], [-9.54, -1.85, 25.17], [-9.54, -0.01, 26.71], [-9.52, -1.84, 28.28], [-11.12, 0.93, 6.66], [-11.12, 2.76, 8.22], [-11.12, 0.93, 9.77], [-1.59, 2.75, 12.81], [-1.59, 4.59, 14.36], [-1.59, 2.75, 15.92], [-1.59, 4.59, 19.01], [-11.12, 0.92, 20.56], [-1.59, 4.59, 22.12], [-11.13, 0.91, 25.17], [-11.12, 2.74, 26.73], [-11.11, 0.91, 28.29], [-1.59, 6.43, 6.66], [-0.0, 0.01, 8.22], [-1.59, 6.43, 9.77], [-3.18, 5.5, 12.81], [-3.18, 7.34, 14.36], [-3.18, 5.5, 15.92], [-3.18, 7.34, 19.01], [-1.59, 6.42, 20.56], [-3.18, 7.34, 22.12], [-1.59, 6.41, 25.19], [-12.71, 5.49, 26.74], [-1.57, 6.41, 28.3], [-1.5, 1.26, 49.29], [-11.19, 1.36, 49.31], [-11.98, 5.57, 48.83], [-2.32, 6.03, 48.87], [-11.99, 5.49, 46.25], [-1.53, 1.89, 46.19], [-2.31, 5.95, 46.17], [-11.19, 1.89, 45.97], [-2.34, 6.03, 43.46], [-10.42, -2.18, 43.24], [-11.21, 1.95, 43.24], [-1.55, 2.46, 43.03], [-11.27, 1.99, 40.54], [-2.4, 6.63, 40.33], [-1.61, 2.5, 40.33], [-10.48, -1.57, 40.12], [-1.67, 2.54, 37.62], [-11.34, 2.6, 37.41], [-10.54, -1.53, 37.41], [-2.47, 7.23, 37.2], [-10.56, -1.48, 34.7], [-1.7, 3.12, 34.47], [-2.49, 7.32, 34.5], [-11.36, 3.21, 34.38], [-2.5, 7.26, 31.81], [-3.16, 0.89, 31.29], [-3.94, 5.0, 31.82], [-1.7, 3.8, 31.4], [-8.92, -0.58, 49.29], [-7.48, 2.28, 49.31], [-8.28, 6.49, 48.83], [-9.73, 4.19, 48.87], [-8.28, 6.41, 46.25], [-8.94, 0.05, 46.19], [-9.73, 4.12, 46.17], [-7.48, 2.81, 45.97], [-9.75, 4.19, 43.46], [-6.71, -1.26, 43.24], [-7.5, 2.87, 43.24], [-8.97, 0.63, 43.03], [-7.56, 2.91, 40.54], [-9.82, 4.8, 40.33], [-9.02, 0.67, 40.33], [-6.78, -0.66, 40.12], [-9.08, 0.71, 37.62], [-7.63, 3.51, 37.41], [-6.83, -0.61, 37.41], [-9.88, 5.4, 37.2], [-6.86, -0.56, 34.7], [-9.11, 1.28, 34.47], [-9.91, 5.48, 34.49], [-7.65, 4.12, 34.39], [-9.9, 5.43, 31.8], [-10.58, -0.93, 31.3], [-11.36, 3.17, 31.81], [-9.13, 1.95, 31.38], [-5.21, 0.34, 49.29], [-3.78, 3.19, 49.31], [-4.57, 7.4, 48.83], [-6.03, 5.11, 48.87], [-4.57, 7.33, 46.25], [-5.24, 0.97, 46.19], [-6.02, 5.03, 46.17], [-3.78, 3.73, 45.97], [-6.04, 5.11, 43.46], [-3.0, -0.34, 43.24], [-3.8, 3.78, 43.24], [-5.26, 1.54, 43.03], [-3.85, 3.83, 40.54], [-6.11, 5.71, 40.33], [-5.31, 1.58, 40.33], [-3.07, 0.26, 40.12], [-5.37, 1.63, 37.62], [-3.92, 4.43, 37.41], [-3.13, 0.3, 37.41], [-6.18, 6.32, 37.2], [-3.15, 0.35, 34.7], [-5.4, 2.2, 34.5], [-6.2, 6.4, 34.5], [-3.94, 5.04, 34.39], [-6.2, 6.33, 31.8], [-6.85, -0.02, 31.26], [-7.64, 4.07, 31.81], [-5.4, 2.86, 31.44]], "largest_force_eV_per_A": 0.056}, "run_times": ["structure search with the learned potential PET-MAD and D3 (216 atoms): 322 s on 16 vCPUs (AMD EPYC).", "r²SCAN+rVV10 potentials and edges of a bulk crystal in our DFT code (3 atoms): 9 s on 16 vCPUs (AMD EPYC).", "HSE06 band edges of a bulk crystal in our DFT code (3 atoms): 17 s on 16 vCPUs (AMD EPYC).", "r²SCAN+rVV10 potentials and edges of a bulk crystal in our DFT code (4 atoms): 3 s on 16 vCPUs (AMD EPYC).", "HSE06 band edges of a bulk crystal in our DFT code (4 atoms): 24 s on 16 vCPUs (AMD EPYC).", "r²SCAN+rVV10 relaxation of a slab in our DFT code, 2 runs (84 to 216 atoms): 151 to 5,232 s each on 16 vCPUs (AMD EPYC, Intel Xeon).", "r²SCAN+rVV10 single point of a slab in our DFT code, 2 runs (84 to 216 atoms): 119 to 4,376 s each on 16 vCPUs (AMD EPYC, Intel Xeon).", "r²SCAN+rVV10 relaxation of a slab in our DFT code (132 atoms): 55 s on 16 vCPUs (AMD EPYC).", "r²SCAN+rVV10 single point of a slab in our DFT code (132 atoms): 85 s on 16 vCPUs (AMD EPYC)."]}